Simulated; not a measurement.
{"formula": "SrLa3VO8", "space_group": "Cmcm", "property": "effective masses", "method": {"name": "r²SCAN without spin–orbit coupling or phonons, as the bare bands' conductivity masses, averaged over each edge's carriers at 300 K", "program": "The DFT code and BoltzTraP2 26.3.1"}, "notes": ["A carrier's mass is the harmonic mean over directions.", "The distance to the next band is the least at one k-point, among the states within 0.1 eV of the edge.", "Values are capped at 50 mₑ. A heavier mass is only rough, and the interpolation's noise can make it far too light.", "Coordinates of k are in the reciprocal axes of the conventional cell.", "The remaining notes are on the crystal's structure and ground state.", "In our tests on thirteen oxides of pentavalent V, the gap in r²SCAN was from 13% narrower than the measured one to 30% wider, and more often wider."], "caution": "Some of these results are doubtful; see the notes after them.", "structure": {"cell": {"a": 5.924, "b": 18.389, "c": 7.742}, "sites": [["Sr", "4c", 0, 0.218, 0.25], ["La", "4c", 0, 0.0147, 0.25], ["La", "8f", 0, 0.3978, 0.5156], ["V", "4c", 0, 0.8038, 0.25], ["O", "8e", 0.2565, 0, 0], ["O", "8f", 0, 0.2499, 0.5714], ["O", "8g", 0.2446, 0.8557, 0.25], ["O", "8g", 0.25, 0.617, 0.25]], "relaxed_in": "r²SCAN", "starting_structure": "a guess, made by putting other elements into another crystal's structure, and relaxing or resizing it with learned potentials"}, "values": {"electron_mass_mₑ": 5.2, "electron_masses_by_direction_mₑ": {"along a": 3.1, "along c": 4.3, "along b": "over 50"}, "electron_density_of_states_mass_mₑ": 6.8, "effective_density_of_conduction_states_at_300_K_per_cm3": 4.5e+20, "conduction_bottom_at": "Γ", "distance_to_the_next_conduction_band_eV": 0.0, "hole_mass_mₑ": 2.7, "hole_masses_by_direction_mₑ": {"along a": 1.0, "along c": 6.8, "along b": "over 50"}, "hole_density_of_states_mass_mₑ": 6.2, "effective_density_of_valence_states_at_300_K_per_cm3": 3.9e+20, "valence_top_at": "zone-boundary point k = (0, 1, 0)", "distance_to_the_next_valence_band_eV": 0.0}, "ground_state": {"method": "r²SCAN", "program": "dft", "energy_above_hull_meV_per_atom": 0, "magnetic_order": "none"}, "notes_on_the_results": {"notes": ["The conduction band comes within 0.02 eV of its bottom at the zone-boundary point k = (0, 1, 0) too.", "Electrons, whose edge lies at Γ: 3.10 mₑ along a, 4.27 along c and 62 along b, with a harmonic mean of 5.24. Their band comes within 0.02 eV of that edge at the zone-boundary point k = (0, 1, 0), where the gap counts as direct. Their density-of-states mass, with all bands and valleys, is 6.85 mₑ. At the edge's own wavevector, the next band lies 0.02 eV higher. Among the states within 0.1 eV of the edge, that vertical distance falls to zero.", "Holes, whose edge lies at the zone-boundary point k = (0, 1, 0): 1.03 mₑ along a, 6.84 along c and 310 along b, with a harmonic mean of 2.69. Their density-of-states mass, with all bands and valleys, is 6.23 mₑ. At the edge's own wavevector, the next band lies 0.22 eV lower. Among the states within 0.1 eV of the edge, that vertical distance falls to zero."], "on_the_method": {"known_error": "We have no test on bands as narrow as its electrons', whose masses depend strongly on the functional, and whose real carriers often hop as small polarons, while in our tests the holes' masses of nine semiconductors were 13% off HSE06's."}}, "run_times": {"this_property": ["r²SCAN single point with band energies, 5 runs (26 atoms, 24 k-points): from 12 s (bands at 34 k-points) to 52 s (bands at 320 k-points) on 16 vCPUs, summing to 2.8 min.", "r²SCAN single point with band energies (26 atoms, 24 k-points, bands at 2 k-points): 18 s on 4 vCPUs (AMD EPYC).", "BoltzTraP2, band interpolation and Boltzmann transport (26 atoms, 10 bands, 451 irreducible k-points): 4 s on 4 vCPUs (AMD EPYC).", "Together these used 46 vCPU-minutes."]}}